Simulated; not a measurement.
{"material": "amorphous Si₈₁Mg₁₉ oxynitride with 18% N", "family": "silicate, aluminate and oxynitride glasses", "design": {"Al": 0, "Mg": 19, "Sr": 0, "La": 0, "Y": 0, "Sc": 0, "Ta": 0, "Ti": 0, "nitrogen": 18}, "nominal_atomic_percent": {"Si": 30.45, "Mg": 7.14, "O": 51.18, "N": 11.23}, "method": "One small cell of this glass, which a learned potential quenched from the melt. r²SCAN in the DFT code relaxed the atoms without spin, in a cell whose volume the potential had set, and HSE06 was run on the result. A gap lies between a cell's highest filled and lowest empty levels at Γ, so tail and defect states count. The formation energy is from the elements' crystals and O₂ and N₂ molecules, with no correction. The quench is many orders of magnitude faster than any real melt's, and the glass has no hydrogen or pores, so a deposited film may be denser or lighter. This composition may crystallise, unmix or lose nitrogen when it is really melted.", "check_against_measurements": "None of these values has been checked against measurements.", "atoms_in_the_cell": {"Mg": 6, "N": 8, "O": 40, "Si": 23}, "shows_crystalline_order": false, "formation_energy_ev_per_atom": -2.57, "r2scan_gap_ev": 4.121, "hse06_gap_ev": 5.077, "relaxation": {"converged": true, "steps": 6, "energy_change_ev": -0.111, "largest_force_left_ev_per_angstrom": 0.024}, "structure_from_the_learned_potential": {"cubic_cell_side_angstrom": 10.042, "positions_angstrom": {"Mg": [[0.962, 6.118, 7.523], [7.363, 6.338, 6.714], [0.782, 3.192, 8.212], [3.396, 1.988, 6.51], [4.946, 5.329, 5.252], [8.103, 3.452, 8.933]], "N": [[8.982, 2.225, 7.262], [5.236, 2.489, 0.808], [5.228, 9.803, 0.283], [6.15, 0.973, 2.851], [5.956, 6.905, 0.383], [3.837, 0.197, 2.646], [0.732, 7.227, 5.707], [9.309, 7.234, 7.797]], "O": [[7.07, 0.343, 6.527], [1.119, 0.917, 0.763], [9.091, 3.906, 4.403], [0.326, 1.66, 4.865], [2.941, 5.99, 4.861], [8.034, 8.039, 5.738], [3.252, 8.223, 6.134], [7.258, 8.828, 1.822], [0.099, 8.819, 9.784], [3.738, 3.843, 5.855], [8.576, 1.007, 1.553], [5.778, 9.062, 4.634], [4.261, 7.515, 2.401], [9.642, 2.82, 9.873], [4.309, 4.059, 8.801], [6.943, 3.464, 3.026], [8.615, 6.624, 0.262], [1.644, 4.748, 9.018], [7.353, 5.273, 8.402], [2.24, 8.397, 3.798], [6.912, 2.723, 5.542], [1.228, 4.472, 6.536], [3.437, 5.857, 0.511], [7.093, 4.372, 0.604], [9.908, 9.738, 6.547], [1.71, 3.811, 4.071], [4.821, 8.755, 8.039], [0.241, 2.716, 2.395], [4.214, 1.429, 8.446], [5.401, 6.659, 6.601], [1.573, 1.7, 7.182], [2.611, 9.598, 9.1], [5.117, 5.008, 2.229], [6.503, 2.466, 8.237], [2.119, 8.548, 1.289], [8.223, 9.95, 4.062], [4.389, 1.138, 5.212], [6.896, 5.234, 5.056], [7.548, 8.746, 9.261], [3.214, 6.479, 8.033]], "Si": [[4.681, 6.347, 1.391], [8.951, 7.879, 9.273], [7.481, 3.855, 4.509], [4.969, 0.356, 4.005], [6.052, 3.758, 1.734], [7.392, 1.901, 6.848], [7.245, 9.384, 5.255], [2.332, 4.508, 5.385], [9.886, 1.882, 1.098], [3.156, 5.214, 9.118], [0.156, 1.299, 6.466], [5.087, 2.663, 9.122], [5.035, 0.897, 1.574], [1.46, 9.503, 0.195], [2.217, 7.494, 5.111], [0.315, 3.002, 3.958], [6.46, 8.576, 0.42], [7.622, 0.191, 2.579], [3.131, 8.7, 2.516], [4.218, 7.522, 7.199], [9.602, 8.145, 6.409], [7.228, 5.855, 9.903], [4.187, 9.883, 8.972]]}}, "structure_relaxed_by_dft": {"cubic_cell_side_angstrom": 10.042, "positions_angstrom": {"Mg": [[0.96, 6.119, 7.515], [7.389, 6.344, 6.721], [0.793, 3.214, 8.227], [3.342, 1.942, 6.488], [4.939, 5.266, 5.366], [8.094, 3.42, 8.939]], "N": [[8.965, 2.237, 7.279], [5.242, 2.486, 0.803], [5.22, 9.788, 0.296], [6.155, 0.985, 2.849], [5.978, 6.896, 0.379], [3.852, 0.191, 2.657], [0.759, 7.241, 5.728], [9.264, 7.213, 7.775]], "O": [[7.089, 0.34, 6.49], [1.107, 0.936, 0.716], [9.085, 3.9, 4.418], [0.337, 1.672, 4.908], [2.957, 5.972, 4.922], [8.059, 8.042, 5.698], [3.292, 8.23, 6.101], [7.265, 8.849, 1.814], [0.103, 8.804, 9.752], [3.687, 3.81, 5.905], [8.57, 1.022, 1.497], [5.813, 9.065, 4.595], [4.267, 7.532, 2.377], [9.655, 2.879, 9.895], [4.297, 4.068, 8.818], [6.923, 3.466, 3.035], [8.626, 6.616, 0.25], [1.642, 4.773, 9.024], [7.369, 5.247, 8.402], [2.254, 8.376, 3.788], [6.909, 2.712, 5.522], [1.176, 4.462, 6.541], [3.424, 5.902, 0.5], [7.102, 4.362, 0.611], [9.886, 9.746, 6.575], [1.713, 3.804, 4.086], [4.823, 8.768, 8.031], [0.237, 2.685, 2.425], [4.198, 1.428, 8.456], [5.424, 6.644, 6.657], [1.548, 1.694, 7.226], [2.602, 9.603, 9.083], [5.105, 5.003, 2.194], [6.474, 2.483, 8.212], [2.118, 8.56, 1.275], [8.239, 9.991, 4.032], [4.391, 1.12, 5.22], [6.882, 5.226, 5.074], [7.553, 8.745, 9.26], [3.209, 6.49, 8.019]], "Si": [[4.685, 6.354, 1.378], [8.946, 7.862, 9.257], [7.483, 3.857, 4.512], [4.984, 0.35, 4.01], [6.057, 3.762, 1.733], [7.391, 1.895, 6.828], [7.277, 9.38, 5.215], [2.303, 4.5, 5.414], [9.891, 1.903, 1.095], [3.148, 5.24, 9.112], [0.146, 1.3, 6.497], [5.073, 2.67, 9.11], [5.039, 0.896, 1.583], [1.447, 9.505, 0.178], [2.233, 7.485, 5.108], [0.318, 2.998, 3.983], [6.474, 8.575, 0.422], [7.635, 0.222, 2.551], [3.126, 8.71, 2.505], [4.226, 7.523, 7.193], [9.615, 8.151, 6.403], [7.248, 5.837, 9.9], [4.185, 9.879, 8.98]]}}, "run_times": ["a learned potential's quench at 7 K/ps in LAMMPS, 4 melts to a run, 4 runs (397 to 404 atoms): 4,763 to 5,815 s each on 4 vCPUs (AMD EPYC).", "a learned potential's quench of 6 small cells in LAMMPS (77 atoms): 238 s on 4 vCPUs (AMD EPYC).", "r²SCAN relaxation, 6 runs (77 to 83 atoms): 16 to 68 s each on 16 vCPUs (AMD EPYC, Intel Xeon).", "r²SCAN single point, 6 runs (77 to 83 atoms): 7 to 10 s each on 16 vCPUs (AMD EPYC).", "HSE06 single point, 6 runs (77 to 83 atoms): 14 to 21 s each on 16 vCPUs (AMD EPYC)."]}